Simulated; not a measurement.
{"series": "The size of Ti on a site of Al in crystals with a gap, at the charge +1", "what_changes": "the host", "about": "These values are gathered from the members' own records, and the series may have further members that aren't given here. A pair of members is compared in the methods that have both. The methods disagree on it if two put it in opposite orders, each by more than any stated margin, and it's otherwise too close to tell if one is within that margin. Signs are counted likewise. A percentage is null where the mean size is within the margin. Agreement between methods doesn't show that they're right.", "quantities": [{"quantity": "the relaxation volume with the Fermi level tied to the conduction band's edge, in Å³", "methods_and_checks": ["Plane-wave PAW DFT, from supercells' stresses, with each method on its own lattice. Against measurements, and as a share of their mean size, HSE06 missed the volumes of 12 dopants in Si, Ge, GaAs and diamond by 20% on average, the pressure shifts of 16 levels in Si, Ge, GaAs and InP by 19%, and the traceless dipoles of 6 defects in Si and diamond by 26%, with every clear sign right. Most of those levels' shifts are largely the band's own. No other host was checked, and so no oxide or nitride."], "members": [{"member": "rhombohedral LaAlO3", "HSE06": 3.9, "DD-r²SCAN": 4.2, "r²SCAN": 4.7}, {"member": "wurtzite AlN", "HSE06": 9.7, "DD-r²SCAN": 9.8, "r²SCAN": 9.8}, {"member": "zinc-blende AlAs", "HSE06": -0.2, "DD-r²SCAN": 0.5, "r²SCAN": 0.5}], "agreement": {"margin": 0.7, "all methods": {"on_each_member's_sign": {"agree": 2, "disagree": 0, "too_close_to_tell": 1}, "on_each_pair's_order": {"agree": 3, "disagree": 0}}, "DD-r²SCAN against HSE06": {"on_each_member's_sign": {"agree": 2, "disagree": 0, "too_close_to_tell": 1}, "on_each_pair's_order": {"agree": 3, "disagree": 0}, "mean_difference": 0.367, "mean_absolute_difference_as_percent_of_the_mean_size": 8.0, "mean_absolute_difference_in_changes_between_members_as_percent_of_their_mean_size": 6.1}, "r²SCAN against HSE06": {"on_each_member's_sign": {"agree": 2, "disagree": 0, "too_close_to_tell": 1}, "on_each_pair's_order": {"agree": 3, "disagree": 0}, "mean_difference": 0.533, "mean_absolute_difference_as_percent_of_the_mean_size": 11.6, "mean_absolute_difference_in_changes_between_members_as_percent_of_their_mean_size": 7.1}}}]}